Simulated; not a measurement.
{"material": "P6₃/mmc Ti(10-10) on R-3c Ba₃W₂O₉(11-20)", "family": "metals on semiconductors and insulators", "design": {"substrate": "Ba3W2O9", "film": "Ti", "fit": 1}, "method": "One abrupt interface between two stoichiometric slabs in vacuum, at 0 K, with the film strained to the substrate. Indices are on the axes of each space group's standard setting. Each crystal was relaxed beforehand in r²SCAN+rVV10 in VASP. The learned potential PET-MAD ranked its faces and endings, and with D3 chose the arrangement, and but for magnetic metals and some other magnets set the film's thinning and inner displacements and each slab's far face, which DFT holds as they are. r²SCAN+rVV10 in our DFT code (PAW, 480 eV, dipole correction) relaxed up to 6 Å on each side of the interface, and the same atoms of each slab alone, for up to three pairs of endings. The values are those of the pair with the highest work of separation less the cost of its two cuts, which is the potential's less what the bare slabs gain in DFT. Band edges are those of the unstrained bulk crystals in HSE06, plus any spin–orbit shift from r²SCAN in VASP, lined up by the atoms' potentials in each slab's middle, and followed to the interface along any field there.", "check_against_measurements": {"summary": "The barriers were compared with published measurements on 249 pairs, whatever face was measured and with a pair's two barriers related by its measured gap, and were 0.45 eV off for electrons and 0.53 for holes (root mean square), with the largest misses on wide gaps. Their differences between two substrates under one metal beat predicting none, though for electrons only narrowly without the gaps of over 5 eV, but those between two metals on one substrate didn't: they were 0.44 eV off against 0.38, though 70% of those measured at 0.2 eV or more had the right sign. The works were compared with those of 62 pairs, mostly from liquid drops on ceramics or glass and then raised by 28% (the median by which the solid metals' calculated surface energies exceed their liquids' measured surface tensions), and were 0.76 J/m² too high on average, most of all on nitrides, SiC and diamond, and their differences were worse than predicting none (1.04 against 0.54 J/m²). The dipole is unchecked. Where two metals' barriers were calculated to differ by 0.65 eV or more, the measured difference was typically a third of that, so a ranking of metals is the calculation's, and may not hold in real contacts. The 25 electron barriers that were calculated at 0.6 eV or less, with 1.5 eV or more for holes, were 0.5 eV too low on average. About a fifth of the library was added after this comparison: most of its magnets, ordered alloys and semimetals, every crystal of over 24 atoms, and those with Pr, Nd or a noble gas. Eleven electron barriers with those metals, seven of them Cr's, were then 0.77 eV off, or 0.43 without Cr on BN, which was 2.2 eV too low. Three more were stopped unfinished.", "properties": {"electron barrier": {"bar": "missed, with an error in a change of substrate of 0.63 eV, against a bar of 0.40 and 1.31 for predicting no change", "least_change_taken_as_resolved": "0.65 eV"}, "hole barrier": {"bar": "missed, with an error in a change of substrate of 0.80 eV, against a bar of 0.40 and 1.71 for predicting no change", "least_change_taken_as_resolved": "0.8 eV"}}, "failed": {"a barrier's change between two metals on one substrate": "an error of 0.44 eV, against a bar of 0.40 and 0.38 for predicting no change", "work of separation": "an error in a change of 1.04 J/m², against a bar of 0.45 and 0.54 for predicting no change"}}, "known_limit": "Against measurements of liquid metals on crystals with a gap, this method's works of separation did worse than predicting no change. They are those of ideal, clean faces, and can be many times the measured ones, above all on diamond, SiC and nitrides.", "warnings": ["Only those faces of Ba₃W₂O₉ that have small cells were tried, so it may have one of lower energy.", "Nothing tests how far the two crystals would react in time, or whether this interface could be grown. Other faces, endings or oxygen contents can give very different values."], "caution": "Some of these results are doubtful; see the notes after them.", "substrate": {"formula": "Ba3W2O9", "space_group": "R-3c", "lattice_lengths_A": [10.1, 10.1, 13.839], "face": "(11-20)", "cells_in_the_ending": 1, "outer_planes_before_relaxing": "Ba₃O₃, O₆ at 0.9 Å, W₄ at 1.7 Å, O₆ at 2.5 Å", "on_the_relaxed_bare_face": "each element's outermost atom lies at a depth of 0.0 Å for O, 0.2 Å for Ba and 1.5 Å for W", "hse06_gap_eV": 4.92, "r2scan_rvv10_gap_without_spin_orbit_coupling_eV": 3.89, "spin_orbit_coupling_included": true, "bare_ionisation_energy_eV": 5.4, "bare_electron_affinity_eV": 0.48}, "film": {"formula": "Ti", "space_group": "P6_3/mmc", "lattice_lengths_A": [2.93, 2.93, 4.638], "face": "(10-10)", "cells_in_the_ending": 1, "outer_planes_before_relaxing": "Ti, Ti at 0.8 Å, Ti at 2.5 Å", "note": "The lattice lengths are the unstrained crystal's, and the bare levels the strained film's.", "bare_work_function_eV": 3.95}, "fit": "6 cells of Ti(10-10) on 1 of Ba₃W₂O₉(11-20), with [2-423] along [1-10-1], in 80.7 Å² and 172 atoms; the film is strained by −0.5% and −0.5% in the plane and +0.7% along its normal", "values": {"electron_barrier_eV": 0.74, "hole_barrier_eV": 4.18, "work_of_separation_J_per_m2": 1.78, "shortest_distance_across_A": 1.92, "interface_dipole_eV": 2.74}, "standard_errors": {}, "definitions": {"electron_barrier_eV": "The substrate's conduction edge less the Fermi level.", "hole_barrier_eV": "The Fermi level less the substrate's valence edge.", "work_of_separation_J_per_m2": "The energy to part the interface into two relaxed slabs, with the film still strained.", "shortest_distance_across_A": "The shortest distance between an atom of the substrate and one of the film.", "interface_dipole_eV": "How far joining raises the film's levels against the substrate's, from where a common vacuum level puts them."}, "search": ["the learned potential PET-MAD, with D3's dispersion, relaxed 32 placings, and has a work of separation of 2.05 J/m² for this one", "Ba₃W₂O₉ ends, before relaxing and in one cell of its face, in Ba₃O₃, O₆ at 0.9 Å, W₄ at 1.7 Å, O₆ at 2.5 Å", "Ti ends, before relaxing and in one cell of its face, in Ti, Ti at 0.8 Å, Ti at 2.5 Å"], "other_endings": [], "bonding": "shortest distance across 1.92 Å (Ti–O, the film's atom first); contacts within 1.17 times their covalent radii and 0.7 Å of both atoms' shortest: Ti–O 16.1 per nm² at 1.92–2.62 Å, Ti–Ba 3.7 per nm² at 3.03–3.05 Å", "structure": {"cell_A": [[7.435, 0.0, 0.0], [1.151, 10.854, 0.0], [0.0, 0.0, 44.8]], "symbols": "Ba Ba Ba O O O O O O O O O W W W W O O O O O O O O O Ba Ba Ba Ba Ba Ba O O O O O O O O O W W W W O O O O O O O O O Ba Ba Ba Ba Ba Ba O O O O O O O O O W W W W O O O O O O O O O Ba Ba Ba Ba Ba Ba O O O O O O O O O W W W W O O O O O O O O O Ba Ba Ba Ti Ti Ti Ti Ti Ti Ti Ti Ti Ti Ti Ti Ti Ti Ti Ti Ti Ti Ti Ti Ti Ti Ti Ti Ti Ti Ti Ti Ti Ti Ti Ti Ti Ti Ti Ti Ti Ti Ti Ti Ti Ti Ti Ti Ti Ti Ti Ti Ti Ti Ti Ti Ti Ti Ti Ti Ti Ti Ti Ti", "substrate_atoms": 112, "positions_from_the_learned_potential_A": [[2.15, 2.72, 7.16], [7.84, 9.9, 7.14], [5.05, 6.38, 7.14], [7.26, 4.43, 6.98], [4.46, 1.0, 6.98], [2.72, 8.14, 7.08], [7.63, 7.28, 7.73], [5.26, 9.0, 7.73], [2.52, 5.45, 7.74], [2.93, 10.83, 7.74], [4.83, 3.54, 7.93], [6.9, 1.89, 7.93], [6.76, 3.84, 8.58], [1.82, 6.96, 8.46], [4.97, 1.58, 8.58], [3.63, 9.32, 8.46], [3.74, 7.34, 9.24], [1.71, 8.93, 9.24], [6.16, 5.36, 9.41], [5.58, 0.06, 9.4], [0.94, 3.58, 9.41], [3.36, 1.84, 9.42], [5.87, 2.71, 10.11], [1.37, 6.41, 10.13], [4.08, 9.87, 10.14], [0.67, 0.91, 10.27], [3.62, 4.52, 10.27], [6.44, 8.14, 10.3], [2.72, 8.14, 11.91], [7.32, 4.5, 11.96], [4.41, 0.92, 11.96], [7.84, 9.89, 11.99], [5.04, 6.39, 11.99], [2.15, 2.71, 12.15], [7.08, 1.84, 12.8], [4.65, 3.59, 12.8], [1.87, 0.07, 12.81], [2.42, 5.35, 12.81], [5.44, 8.93, 12.89], [7.44, 7.35, 12.89], [7.35, 9.29, 13.63], [1.24, 1.56, 13.63], [5.53, 6.99, 13.63], [3.06, 3.86, 13.63], [3.15, 1.92, 14.36], [1.15, 3.51, 14.36], [6.71, 10.78, 14.44], [6.17, 5.5, 14.44], [1.5, 9.02, 14.45], [3.94, 7.26, 14.45], [6.44, 8.14, 15.1], [0.75, 0.96, 15.27], [3.54, 4.46, 15.27], [1.27, 6.35, 15.29], [4.18, 9.93, 15.29], [5.86, 2.71, 15.34], [2.15, 2.71, 16.96], [7.89, 9.93, 17.01], [4.99, 6.35, 17.01], [7.26, 4.46, 17.04], [4.47, 0.96, 17.04], [2.72, 8.14, 17.2], [7.66, 7.26, 17.85], [5.22, 9.02, 17.85], [2.45, 5.5, 17.86], [2.99, 10.78, 17.86], [4.86, 3.51, 17.94], [6.87, 1.92, 17.94], [6.77, 3.86, 18.68], [1.81, 6.99, 18.68], [4.96, 1.56, 18.68], [3.63, 9.29, 18.68], [3.72, 7.35, 19.41], [1.72, 8.93, 19.41], [6.14, 5.35, 19.49], [5.59, 0.07, 19.49], [0.93, 3.59, 19.5], [3.36, 1.84, 19.5], [5.86, 2.71, 20.15], [1.33, 6.39, 20.32], [4.12, 9.89, 20.32], [0.69, 0.92, 20.34], [3.6, 4.5, 20.34], [6.44, 8.14, 20.39], [2.75, 8.15, 21.88], [7.29, 4.58, 21.93], [4.4, 0.87, 21.92], [7.74, 9.81, 22.28], [5.16, 6.5, 22.31], [2.15, 2.65, 22.1], [7.1, 1.94, 22.89], [4.53, 3.44, 22.96], [1.85, 0.11, 22.89], [2.36, 5.18, 22.95], [5.33, 9.03, 23.09], [7.6, 7.29, 23.11], [7.21, 9.16, 23.89], [1.28, 1.67, 23.72], [5.66, 7.11, 23.96], [2.87, 3.59, 23.78], [3.22, 1.73, 24.81], [0.99, 3.56, 24.83], [6.59, 10.59, 25.03], [6.24, 5.47, 24.87], [1.28, 8.95, 25.1], [3.94, 7.28, 24.9], [6.09, 7.65, 26.17], [0.68, 0.97, 25.5], [3.3, 4.1, 25.8], [1.54, 6.35, 24.98], [3.96, 9.98, 24.99], [5.9, 2.82, 24.95], [6.1, 3.0, 37.82], [5.82, 0.29, 37.0], [7.24, 2.1, 35.42], [8.11, 10.24, 34.57], [6.1, 3.01, 32.9], [5.81, 0.29, 32.02], [7.23, 2.12, 30.37], [8.14, 10.29, 29.42], [6.1, 2.97, 28.02], [5.59, 0.12, 26.91], [0.95, 1.19, 37.82], [1.82, 9.33, 37.0], [2.1, 0.29, 35.42], [2.96, 8.43, 34.57], [0.95, 1.2, 32.9], [1.82, 9.33, 32.02], [2.1, 0.3, 30.39], [2.96, 8.38, 29.53], [0.82, 1.15, 27.37], [1.62, 9.14, 27.01], [3.82, 4.81, 37.82], [3.53, 2.09, 37.0], [4.96, 3.91, 35.42], [4.67, 1.19, 34.57], [3.81, 4.81, 32.9], [3.53, 2.1, 32.02], [4.95, 3.88, 30.37], [4.64, 1.18, 29.47], [3.86, 4.75, 27.55], [3.4, 2.03, 26.76], [6.68, 8.43, 37.82], [6.39, 5.71, 37.0], [7.82, 7.52, 35.42], [7.54, 4.81, 34.57], [6.68, 8.43, 32.9], [6.39, 5.72, 32.02], [7.82, 7.54, 30.36], [7.5, 4.79, 29.45], [6.61, 8.41, 27.85], [6.35, 5.69, 26.82], [1.53, 6.62, 37.82], [1.25, 3.9, 37.0], [2.67, 5.72, 35.42], [2.39, 3.0, 34.57], [1.53, 6.62, 32.9], [1.24, 3.91, 32.02], [2.66, 5.68, 30.41], [2.37, 2.98, 29.29], [1.6, 6.51, 28.08], [1.25, 3.78, 26.78], [4.39, 10.24, 37.82], [4.11, 7.52, 37.0], [5.53, 9.33, 35.42], [5.25, 6.62, 34.57], [4.39, 10.24, 32.9], [4.1, 7.52, 32.02], [5.55, 9.34, 30.37], [5.23, 6.58, 29.45], [4.22, 10.28, 28.07], [4.12, 7.42, 26.89]], "relaxed_positions_A": [[2.15, 2.72, 7.16], [7.84, 9.9, 7.14], [5.05, 6.38, 7.14], [7.26, 4.43, 6.98], [4.46, 1.0, 6.98], [2.72, 8.14, 7.08], [7.63, 7.28, 7.73], [5.26, 9.0, 7.73], [2.52, 5.45, 7.74], [2.93, 10.83, 7.74], [4.83, 3.54, 7.93], [6.9, 1.89, 7.93], [6.76, 3.84, 8.58], [1.82, 6.96, 8.46], [4.97, 1.58, 8.58], [3.63, 9.32, 8.46], [3.74, 7.34, 9.24], [1.71, 8.93, 9.24], [6.16, 5.36, 9.41], [5.58, 0.06, 9.4], [0.94, 3.58, 9.41], [3.36, 1.84, 9.42], [5.87, 2.71, 10.11], [1.37, 6.41, 10.13], [4.08, 9.87, 10.14], [0.67, 0.91, 10.27], [3.62, 4.52, 10.27], [6.44, 8.14, 10.3], [2.72, 8.14, 11.91], [7.32, 4.5, 11.96], [4.41, 0.92, 11.96], [7.84, 9.89, 11.99], [5.04, 6.39, 11.99], [2.15, 2.71, 12.15], [7.08, 1.84, 12.8], [4.65, 3.59, 12.8], [1.87, 0.07, 12.81], [2.42, 5.35, 12.81], [5.44, 8.93, 12.89], [7.44, 7.35, 12.89], [7.35, 9.29, 13.63], [1.24, 1.56, 13.63], [5.53, 6.99, 13.63], [3.06, 3.86, 13.63], [3.15, 1.92, 14.36], [1.15, 3.51, 14.36], [6.71, 10.78, 14.44], [6.17, 5.5, 14.44], [1.5, 9.02, 14.45], [3.94, 7.26, 14.45], [6.44, 8.14, 15.1], [0.75, 0.96, 15.27], [3.54, 4.46, 15.27], [1.27, 6.35, 15.29], [4.18, 9.93, 15.29], [5.86, 2.71, 15.34], [2.15, 2.71, 16.96], [7.89, 9.93, 17.01], [4.99, 6.35, 17.01], [7.26, 4.46, 17.04], [4.47, 0.96, 17.04], [2.72, 8.14, 17.2], [7.66, 7.26, 17.85], [5.22, 9.02, 17.85], [2.45, 5.5, 17.86], [2.99, 10.78, 17.86], [4.86, 3.51, 17.94], [6.87, 1.92, 17.94], [6.77, 3.86, 18.68], [1.81, 6.99, 18.68], [4.96, 1.56, 18.68], [3.63, 9.29, 18.68], [3.72, 7.35, 19.41], [1.72, 8.93, 19.41], [6.14, 5.35, 19.49], [5.59, 0.07, 19.49], [0.93, 3.59, 19.5], [3.36, 1.84, 19.5], [5.86, 2.71, 20.15], [1.33, 6.39, 20.32], [4.12, 9.89, 20.32], [0.69, 0.92, 20.34], [3.6, 4.5, 20.34], [6.44, 8.14, 20.39], [2.8, 8.12, 21.96], [7.22, 4.62, 21.99], [4.42, 0.89, 21.97], [7.77, 9.83, 22.17], [5.13, 6.5, 22.29], [2.21, 2.61, 22.08], [7.13, 1.96, 22.81], [4.55, 3.49, 22.86], [1.84, 0.12, 22.83], [2.32, 5.16, 22.83], [5.4, 9.04, 23.02], [7.56, 7.36, 23.02], [7.25, 9.22, 23.8], [1.29, 1.69, 23.67], [5.66, 7.12, 23.97], [2.89, 3.63, 23.71], [3.23, 1.77, 24.72], [1.02, 3.55, 24.78], [6.62, 10.66, 24.89], [6.35, 5.52, 24.71], [1.31, 8.97, 24.96], [3.92, 7.39, 24.7], [5.98, 7.58, 26.08], [0.69, 0.96, 25.4], [3.43, 4.26, 25.55], [1.57, 6.37, 24.91], [4.0, 10.04, 24.94], [5.91, 2.85, 24.9], [6.09, 2.99, 37.73], [5.8, 0.27, 36.9], [7.23, 2.09, 35.33], [8.1, 10.22, 34.47], [6.09, 2.99, 32.81], [5.8, 0.28, 31.93], [7.25, 2.11, 30.27], [8.13, 10.29, 29.34], [6.1, 3.0, 27.92], [5.59, 0.1, 26.83], [0.94, 1.18, 37.73], [1.81, 9.32, 36.9], [2.08, 0.28, 35.33], [2.95, 8.42, 34.47], [0.94, 1.19, 32.81], [1.8, 9.32, 31.93], [2.1, 0.31, 30.3], [2.94, 8.4, 29.47], [0.8, 1.11, 27.31], [1.59, 9.15, 26.91], [3.8, 4.8, 37.73], [3.52, 2.08, 36.9], [4.94, 3.89, 35.33], [4.66, 1.18, 34.47], [3.8, 4.8, 32.81], [3.51, 2.09, 31.93], [4.93, 3.9, 30.27], [4.66, 1.18, 29.43], [3.8, 4.72, 27.42], [3.41, 1.99, 26.75], [6.66, 8.41, 37.73], [6.38, 5.7, 36.9], [7.81, 7.51, 35.33], [7.52, 4.8, 34.47], [6.66, 8.42, 32.81], [6.38, 5.7, 31.93], [7.78, 7.55, 30.26], [7.5, 4.79, 29.43], [6.58, 8.38, 27.74], [6.34, 5.67, 26.81], [1.51, 6.61, 37.73], [1.23, 3.89, 36.9], [2.66, 5.7, 35.33], [2.37, 2.99, 34.47], [1.51, 6.61, 32.81], [1.23, 3.89, 31.93], [2.66, 5.68, 30.29], [2.35, 2.94, 29.19], [1.57, 6.57, 27.95], [1.16, 3.79, 26.78], [4.38, 10.22, 37.73], [4.09, 7.51, 36.9], [5.52, 9.32, 35.33], [5.24, 6.61, 34.47], [4.37, 10.23, 32.81], [4.09, 7.51, 31.93], [5.54, 9.31, 30.27], [5.18, 6.53, 29.36], [4.25, 10.3, 27.95], [4.07, 7.44, 26.88]], "largest_force_eV_per_A": 0.077}, "notes_on_the_results": {"warnings": ["The crystals have begun to react or mix, and the values include that. These atoms have lost at least half of their shortest bonds to their own crystal, and are bonded to the other: 1 O of Ba₃W₂O₉ (from W to Ti)."]}, "run_times": ["structure search with the learned potential PET-MAD and D3 (172 atoms): 536 s on 16 vCPUs (AMD EPYC).", "r²SCAN+rVV10 potentials and edges of a bulk crystal in our DFT code (28 atoms): 11 s on 16 vCPUs (Intel Xeon).", "HSE06 band edges of a bulk crystal in our DFT code (28 atoms): 9 s on 60 vCPUs (AMD EPYC).", "r²SCAN+rVV10 relaxation of a slab in our DFT code, 3 runs (60 to 172 atoms): 73 to 772 s each on 16 vCPUs (Intel Xeon).", "r²SCAN+rVV10 single point of a slab in our DFT code (172 atoms): 196 s on 60 vCPUs (AMD EPYC).", "r²SCAN+rVV10 single point of a slab in our DFT code, 2 runs (60 to 112 atoms): 28 to 274 s each on 16 vCPUs (AMD EPYC, Intel Xeon)."]}